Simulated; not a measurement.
{"formula": "Rh3AuGe4", "space_group": "Pm", "property": "plasma frequency and Fermi velocity", "method": {"name": "r²SCAN", "program": "The DFT code and BoltzTraP2 26.3.1", "known_error": "In our tests on 28 metals, its plasma frequencies missed the measured ones by 13% in the median and were mostly too high, most of all in the magnets Fe and FeSn, at 1.7 and 2.6 times the measured."}, "notes": ["BoltzTraP2 interpolated the bands from 438 irreducible k-points. The sums over the Fermi surface are at 300 K, without spin–orbit coupling. The plasma frequency is Drude's, unscreened. All electrons are taken to have one mean free path λ, which isn't calculated. Correlations that make electrons heavier are left out."], "structure": {"cell": {"a": 5.579, "b": 3.615, "c": 6.294, "beta": 90.6}, "sites": [["Rh", "1a", 0, 0, 0], ["Rh", "1a", 0.4971, 0, 0.9057], ["Rh", "1b", 0.4998, 0.5, 0.5117], ["Au", "1b", 0.0048, 0.5, 0.397], ["Ge", "1a", 0.3341, 0, 0.2771], ["Ge", "1a", 0.7974, 0, 0.6366], ["Ge", "1b", 0.2018, 0.5, 0.8005], ["Ge", "1b", 0.6847, 0.5, 0.1142]], "relaxed_in": "r²SCAN", "starting_structure": "a guess, made by putting other elements into another crystal's structure, and relaxing or resizing it with learned potentials"}, "values": {"plasma_frequency_eV": 3.58, "rms_fermi_velocity_1e5_m_per_s": 6.42, "resistivity_times_mean_free_path_1e-16_ohm_m2": 26.6, "lowest_plasma_frequency_eV": 2.6, "highest_plasma_frequency_eV": 4.96, "resistivity_times_mean_free_path_along_best_axis_1e-16_ohm_m2": 14.4, "resistivity_times_mean_free_path_along_worst_axis_1e-16_ohm_m2": 48.8}, "ground_state": {"method": "r²SCAN", "program": "dft", "energy_above_hull_meV_per_atom": 0, "magnetic_order": "none"}, "notes_on_the_results": {"notes": ["The plasma frequency is 4.96 eV along b, 2.66 at 7° from the normal to the ab plane and 2.60 at 7° from a, with a root mean square of 3.58. On their own k-mesh, these sums have 0.19 states per eV and atom at the Fermi level.", "The resistivity times λ is 14.4 × 10⁻¹⁶ Ω m² along b, 43.8 at 3° from the normal to the ab plane and 48.8 at 3° from a, with a harmonic mean of 26.6."]}, "run_times": {"this_property": ["r²SCAN single point with band energies, 3 runs (8 atoms, 336 k-points): from 12 s (bands at 155 k-points) to 23 s (bands at 320 k-points) on 16 vCPUs (AMD EPYC), summing to 54 s.", "BoltzTraP2, band interpolation and Boltzmann transport, 2 runs (8 atoms, 5 bands): 6 s (438 irreducible k-points) and 8 s (155 irreducible k-points) on 4 vCPUs.", "Together these used 15 vCPU-minutes."]}}